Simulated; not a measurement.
{"series": "Thermal ALD from Ni(CH2CHCH2)2 and Al(CH3CH(CH2)CH3)3", "what_changes": "the film or its face", "about": "These values are gathered from the members' own records, and the series may have further members that aren't given here. A pair of members is compared in the methods that have both. The methods disagree on it if two put it in opposite orders, each by more than any stated margin, and it's otherwise too close to tell if one is within that margin. Signs are counted likewise. A percentage is null where the mean size is within the margin. Agreement between methods doesn't show that they're right.", "quantities": [{"quantity": "the lowest temperature at which the precursor by itself goes on depositing its metal, or a carbide, nitride, oxide or phosphide of it, in K", "methods_and_checks": ["Our own mean-field simulations of thermal ALD on one face of the film, every 25 °C from 50 to 650 °C, with rate constants from plane-wave DFT: rev-vdW-DF2's structures and vibrations, and each functional's single points. Doses are 10 Pa of the precursor for 2 s and 100 Pa of each co-reactant for 10 s. optB88-vdW is close kin to rev-vdW-DF2, and RPBE has no dispersion, which can give a molecule a false barrier to landing. The model has only the film's own surface and buries free carbon only where a quantity says so, so it can miss the decomposition that ends a real window. It assumes that by-products never return, so that an uphill cycle can run, that a dose of Si or B limits itself, and that just one layer of a compound film can react in a cycle, and mixes freely. It also assumes that H and a co-reactant's own species don't crowd the precursor's, though in DFT's layers they do. Many windows rest on that, so a note gives rev-vdW-DF2's value with shared crowding where it differs. Each cycle has its own list of steps, whose choice can change a carbon-bearing precursor's growth hundreds of times, and decide whether there is any. A full layer can jam, since a step's products need their whole size in it, which can give a false lack of growth. Growth can be very sensitive to those sizes: making one residue 7% smaller cut one cycle's a hundredfold, and giving fragments that differ only in H their own sizes, in place of one, moved some onsets by over 200 K, in several functionals alike. Growth counts as the film's where it's near its composition, the precursor doesn't go on depositing with its residues, and no one foreign solid stays favoured, with over one atom a nm² of its foreign elements on the face, through all the doses (in unlimited growth, the precursor's) of the last cycle, or of most of the last ones where they swing. One usually is after some dose, so a real film may be impure. Growth doesn't count as self-limited where a longer dose of the precursor, or of a co-reactant with Al or Zn, was found to raise the deposit steeply, to several layers. All four functionals put every checked deposition from a halide, a carbonyl or RuO4 too far uphill, by about half of its enthalpy's mean size, so a lack of growth, or etching, may be false even where they agree. This model missed our pass mark against published processes (70% of each outcome right, and temperatures within 50 K, better than guessing their median and 75% in order). So did an earlier version, whose cases guided its changes. It ran at its own doses, on flat faces, and is fitted to no case, but wasn't built blind to any. Growth counted, self-limited or not, at any temperature that the paper tried, unless one foreign solid stayed favoured. The figures are rev-vdW-DF2's. Its new cases are too few for a pass. Of 6 processes that grew the metal, it grew it in 3, but all of those are just old cases with one more dose. In 6 that grew an oxide or a nitride, it grew no metal, but nothing else either. For 7 precursors, its temperatures of decomposition were a mean 219 K from the published ones (42% of the absolute temperature; +162 K with its sign), or 120 K (23%; +40 K) if their carbon can become graphite, against 85 K for guessing their median. Many of the published ones are only upper bounds, and one is disputed. On the old cases, which are no test of the changes, it grew the metal in 19 of the 24 that did (RPBE in 4, and rev-vdW-DF2 in 2 if every adsorbate crowds every other), and wrongly in 3 of the 11 that didn't. It was off by 78 K (16%; +58 K) in 18 lowest reported temperatures of growth, against 47 K for guessing, and by 267 K (50%; +255 K) in 8 of decomposition, or 126 K (24%; +37 K) with graphite, against 86 K. Temperatures outside 50 to 650 °C count as those ends, and without graphite 9 of the 15 precursors didn't decompose below 650 °C. Most of the processes that grew the metal burn the ligands of Ru, Rh or Ir, and none confirms the model's growth from a chloride, or of a silicide or an aluminide. The model also missed our pass mark on published processes for Co, Cu, Ni, Pt, W and four nitrides, with no silicide or aluminide among them. They were listed beforehand, but the model was then changed after runs on closely related cycles, and a few weren't calculated. In rev-vdW-DF2 it grew the metal in 13 of 15 that did (7 if every adsorbate crowds every other, and 4 in RPBE), though two of those were only a Cu precursor's own decomposition. The count stayed at 13 until more of nitrogen's steps were added, which made it 14, but that came after these results had been seen, so the gain is no test. It grew the metal in just 2 of 12 more that had been set aside as poorer tests. It grew a conducting nitride in 2 of 10 that did, and only from 450 °C. Of 28 that gave an oxide, another nitride or nothing, it wrongly grew the conductor in 11 (4 with that crowding), and nothing in 14. With O₂ or O₃ as the only co-reactant, all 12 processes of Co, Cu, Ni and W really gave oxides, but it gave the metal in 7. It was off by a mean 122 K (23% of the absolute temperature; +89 K with its sign) in 11 lowest reported temperatures of growth, most of all on the nitrides, against 79 K for guessing their median. In 11 temperatures of decomposition, many only bounds and none on Cu or Ni, it was off by 264 K (51%; +264 K), or 135 K (26%; +84 K) with graphite, against 66 K. Those figures count as 650 °C the 2 that didn't grow below that, and the 7 that didn't decompose (1 with graphite)."], "members": [{"member": "NiAl(100)", "note": "In optB88-vdW it may lie at a temperature above 673 K whose equations couldn't be integrated. With shared crowding, 823 K. Any metal from the precursor by itself grows at this compound face's rates, though it would soon cover the face, so such growth may be false. The precursor's carbon has no sink in the model's main runs, so any that stays shuts the face, and limits the growth by assumption. A lack of deposition by the precursor alone, or a window's upper end, is therefore no sign that it's stable. In the other limit, if its carbon can also become graphite with no barrier, which may be too easy, the precursor alone first goes on depositing at 575 °C in rev-vdW-DF2. Only bare C atoms and chains become graphite, so any other fragments can jam the face, and delay that by over 100 K.", "rev-vdW-DF2": 848.0, "r²SCAN+rVV10": 923.0, "optB88-vdW": 848.0, "RPBE": 873.0}, {"member": "NiAl(110)", "note": "No temperature can be given in r²SCAN+rVV10 and RPBE. With shared crowding, 498 K. Any metal from the precursor by itself grows at this compound face's rates, though it would soon cover the face, so such growth may be false. The precursor's carbon has no sink in the model's main runs, so any that stays shuts the face, and limits the growth by assumption. A lack of deposition by the precursor alone, or a window's upper end, is therefore no sign that it's stable. In the other limit, if its carbon can also become graphite with no barrier, which may be too easy, the precursor alone first goes on depositing at 150 °C in rev-vdW-DF2. Only bare C atoms and chains become graphite, so any other fragments can jam the face, and delay that by over 100 K.", "rev-vdW-DF2": 548.0, "optB88-vdW": 548.0}, {"member": "Ni₂Al₃(10-11)", "note": "With shared crowding, 648 K. Any metal from the precursor by itself grows at this compound face's rates, though it would soon cover the face, so such growth may be false. As the precursor lands, a ligand already lets go of much of its hold on the metal, so its binding includes that, and its first barriers aren't those of the whole molecule. Whether a search finds such a form is partly chance, and can make similar precursors' binding differ by over 2 eV. The precursor's carbon has no sink in the model's main runs, so any that stays shuts the face, and limits the growth by assumption. A lack of deposition by the precursor alone, or a window's upper end, is therefore no sign that it's stable. In the other limit, if its carbon can also become graphite with no barrier, which may be too easy, the precursor alone first goes on depositing at 375 °C in rev-vdW-DF2. Only bare C atoms and chains become graphite, so any other fragments can jam the face, and delay that by over 100 K.", "rev-vdW-DF2": 773.0, "r²SCAN+rVV10": 823.0, "optB88-vdW": 798.0, "RPBE": 748.0}], "agreement": {"margin": 25.0, "all methods but RPBE": {"on_each_member's_sign": {"agree": 3, "disagree": 0}, "on_each_pair's_order": {"agree": 3, "disagree": 0}}, "all methods": {"on_each_member's_sign": {"agree": 3, "disagree": 0}, "on_each_pair's_order": {"agree": 3, "disagree": 0}}, "optB88-vdW against rev-vdW-DF2": {"on_each_member's_sign": {"agree": 3, "disagree": 0}, "on_each_pair's_order": {"agree": 3, "disagree": 0}, "mean_difference": 8.33, "mean_absolute_difference_as_percent_of_the_mean_size": 1.2, "mean_absolute_difference_in_changes_between_members_as_percent_of_their_mean_size": 8.3}, "r²SCAN+rVV10 against rev-vdW-DF2": {"on_each_member's_sign": {"agree": 2, "disagree": 0}, "on_each_pair's_order": {"agree": 1, "disagree": 0}, "mean_difference": 62.5, "mean_absolute_difference_as_percent_of_the_mean_size": 7.7, "mean_absolute_difference_in_changes_between_members_as_percent_of_their_mean_size": 33.3}, "RPBE against rev-vdW-DF2": {"on_each_member's_sign": {"agree": 2, "disagree": 0}, "on_each_pair's_order": {"agree": 1, "disagree": 0}, "mean_difference": 0.0, "mean_absolute_difference_as_percent_of_the_mean_size": 3.1, "mean_absolute_difference_in_changes_between_members_as_percent_of_their_mean_size": 66.7}}}, {"quantity": "the lowest temperature at which one dose of the precursor by itself leaves a C atom a nm² in broken ligands, in K", "methods_and_checks": ["Our own mean-field simulations of thermal ALD on one face of the film, every 25 °C from 50 to 650 °C, with rate constants from plane-wave DFT: rev-vdW-DF2's structures and vibrations, and each functional's single points. Doses are 10 Pa of the precursor for 2 s and 100 Pa of each co-reactant for 10 s. optB88-vdW is close kin to rev-vdW-DF2, and RPBE has no dispersion, which can give a molecule a false barrier to landing. The model has only the film's own surface and buries free carbon only where a quantity says so, so it can miss the decomposition that ends a real window. It assumes that by-products never return, so that an uphill cycle can run, that a dose of Si or B limits itself, and that just one layer of a compound film can react in a cycle, and mixes freely. It also assumes that H and a co-reactant's own species don't crowd the precursor's, though in DFT's layers they do. Many windows rest on that, so a note gives rev-vdW-DF2's value with shared crowding where it differs. Each cycle has its own list of steps, whose choice can change a carbon-bearing precursor's growth hundreds of times, and decide whether there is any. A full layer can jam, since a step's products need their whole size in it, which can give a false lack of growth. Growth can be very sensitive to those sizes: making one residue 7% smaller cut one cycle's a hundredfold, and giving fragments that differ only in H their own sizes, in place of one, moved some onsets by over 200 K, in several functionals alike. Growth counts as the film's where it's near its composition, the precursor doesn't go on depositing with its residues, and no one foreign solid stays favoured, with over one atom a nm² of its foreign elements on the face, through all the doses (in unlimited growth, the precursor's) of the last cycle, or of most of the last ones where they swing. One usually is after some dose, so a real film may be impure. Growth doesn't count as self-limited where a longer dose of the precursor, or of a co-reactant with Al or Zn, was found to raise the deposit steeply, to several layers. All four functionals put every checked deposition from a halide, a carbonyl or RuO4 too far uphill, by about half of its enthalpy's mean size, so a lack of growth, or etching, may be false even where they agree. This model missed our pass mark against published processes (70% of each outcome right, and temperatures within 50 K, better than guessing their median and 75% in order). So did an earlier version, whose cases guided its changes. It ran at its own doses, on flat faces, and is fitted to no case, but wasn't built blind to any. Growth counted, self-limited or not, at any temperature that the paper tried, unless one foreign solid stayed favoured. The figures are rev-vdW-DF2's. Its new cases are too few for a pass. Of 6 processes that grew the metal, it grew it in 3, but all of those are just old cases with one more dose. In 6 that grew an oxide or a nitride, it grew no metal, but nothing else either. For 7 precursors, its temperatures of decomposition were a mean 219 K from the published ones (42% of the absolute temperature; +162 K with its sign), or 120 K (23%; +40 K) if their carbon can become graphite, against 85 K for guessing their median. Many of the published ones are only upper bounds, and one is disputed. On the old cases, which are no test of the changes, it grew the metal in 19 of the 24 that did (RPBE in 4, and rev-vdW-DF2 in 2 if every adsorbate crowds every other), and wrongly in 3 of the 11 that didn't. It was off by 78 K (16%; +58 K) in 18 lowest reported temperatures of growth, against 47 K for guessing, and by 267 K (50%; +255 K) in 8 of decomposition, or 126 K (24%; +37 K) with graphite, against 86 K. Temperatures outside 50 to 650 °C count as those ends, and without graphite 9 of the 15 precursors didn't decompose below 650 °C. Most of the processes that grew the metal burn the ligands of Ru, Rh or Ir, and none confirms the model's growth from a chloride, or of a silicide or an aluminide. The model also missed our pass mark on published processes for Co, Cu, Ni, Pt, W and four nitrides, with no silicide or aluminide among them. They were listed beforehand, but the model was then changed after runs on closely related cycles, and a few weren't calculated. In rev-vdW-DF2 it grew the metal in 13 of 15 that did (7 if every adsorbate crowds every other, and 4 in RPBE), though two of those were only a Cu precursor's own decomposition. The count stayed at 13 until more of nitrogen's steps were added, which made it 14, but that came after these results had been seen, so the gain is no test. It grew the metal in just 2 of 12 more that had been set aside as poorer tests. It grew a conducting nitride in 2 of 10 that did, and only from 450 °C. Of 28 that gave an oxide, another nitride or nothing, it wrongly grew the conductor in 11 (4 with that crowding), and nothing in 14. With O₂ or O₃ as the only co-reactant, all 12 processes of Co, Cu, Ni and W really gave oxides, but it gave the metal in 7. It was off by a mean 122 K (23% of the absolute temperature; +89 K with its sign) in 11 lowest reported temperatures of growth, most of all on the nitrides, against 79 K for guessing their median. In 11 temperatures of decomposition, many only bounds and none on Cu or Ni, it was off by 264 K (51%; +264 K), or 135 K (26%; +84 K) with graphite, against 66 K. Those figures count as 650 °C the 2 that didn't grow below that, and the 7 that didn't decompose (1 with graphite)."], "members": [{"member": "NiAl(100)", "note": "Perhaps lower in rev-vdW-DF2, r²SCAN+rVV10, optB88-vdW and RPBE. With shared crowding, 373 K. Any metal from the precursor by itself grows at this compound face's rates, though it would soon cover the face, so such growth may be false. The precursor's carbon has no sink in the model's main runs, so any that stays shuts the face, and limits the growth by assumption. A lack of deposition by the precursor alone, or a window's upper end, is therefore no sign that it's stable. In the other limit, if its carbon can also become graphite with no barrier, which may be too easy, the precursor alone first goes on depositing at 575 °C in rev-vdW-DF2. Only bare C atoms and chains become graphite, so any other fragments can jam the face, and delay that by over 100 K.", "rev-vdW-DF2": 323.0, "r²SCAN+rVV10": 323.0, "optB88-vdW": 323.0, "RPBE": 323.0}, {"member": "NiAl(110)", "note": "None up to 923 K in RPBE. Perhaps lower in rev-vdW-DF2, r²SCAN+rVV10 and optB88-vdW. Any metal from the precursor by itself grows at this compound face's rates, though it would soon cover the face, so such growth may be false. The precursor's carbon has no sink in the model's main runs, so any that stays shuts the face, and limits the growth by assumption. A lack of deposition by the precursor alone, or a window's upper end, is therefore no sign that it's stable. In the other limit, if its carbon can also become graphite with no barrier, which may be too easy, the precursor alone first goes on depositing at 150 °C in rev-vdW-DF2. Only bare C atoms and chains become graphite, so any other fragments can jam the face, and delay that by over 100 K.", "rev-vdW-DF2": 323.0, "r²SCAN+rVV10": 323.0, "optB88-vdW": 323.0}, {"member": "Ni₂Al₃(10-11)", "note": "Perhaps lower in rev-vdW-DF2, r²SCAN+rVV10 and optB88-vdW. Any metal from the precursor by itself grows at this compound face's rates, though it would soon cover the face, so such growth may be false. As the precursor lands, a ligand already lets go of much of its hold on the metal, so its binding includes that, and its first barriers aren't those of the whole molecule. Whether a search finds such a form is partly chance, and can make similar precursors' binding differ by over 2 eV. The precursor's carbon has no sink in the model's main runs, so any that stays shuts the face, and limits the growth by assumption. A lack of deposition by the precursor alone, or a window's upper end, is therefore no sign that it's stable. In the other limit, if its carbon can also become graphite with no barrier, which may be too easy, the precursor alone first goes on depositing at 375 °C in rev-vdW-DF2. Only bare C atoms and chains become graphite, so any other fragments can jam the face, and delay that by over 100 K.", "rev-vdW-DF2": 323.0, "r²SCAN+rVV10": 323.0, "optB88-vdW": 323.0, "RPBE": 373.0}], "agreement": {"margin": 25.0, "all methods but RPBE": {"on_each_member's_sign": {"agree": 3, "disagree": 0}, "on_each_pair's_order": {"agree": 0, "disagree": 0, "too_close_to_tell": 3}}, "all methods": {"on_each_member's_sign": {"agree": 3, "disagree": 0}, "on_each_pair's_order": {"agree": 0, "disagree": 0, "too_close_to_tell": 3}}, "r²SCAN+rVV10 against rev-vdW-DF2": {"on_each_member's_sign": {"agree": 3, "disagree": 0}, "on_each_pair's_order": {"agree": 0, "disagree": 0, "too_close_to_tell": 3}, "mean_difference": 0.0, "mean_absolute_difference_as_percent_of_the_mean_size": 0.0, "mean_absolute_difference_in_changes_between_members_as_percent_of_their_mean_size": null}, "optB88-vdW against rev-vdW-DF2": {"on_each_member's_sign": {"agree": 3, "disagree": 0}, "on_each_pair's_order": {"agree": 0, "disagree": 0, "too_close_to_tell": 3}, "mean_difference": 0.0, "mean_absolute_difference_as_percent_of_the_mean_size": 0.0, "mean_absolute_difference_in_changes_between_members_as_percent_of_their_mean_size": null}, "RPBE against rev-vdW-DF2": {"on_each_member's_sign": {"agree": 2, "disagree": 0}, "on_each_pair's_order": {"agree": 0, "disagree": 0, "too_close_to_tell": 1}, "mean_difference": 25.0, "mean_absolute_difference_as_percent_of_the_mean_size": 7.7, "mean_absolute_difference_in_changes_between_members_as_percent_of_their_mean_size": null}}}, {"quantity": "the lowest temperature at which the precursor by itself goes on depositing if its carbon can also become graphite with no barrier, in K", "methods_and_checks": ["Our own mean-field simulations of thermal ALD on one face of the film, every 25 °C from 50 to 650 °C, with rate constants from plane-wave DFT: rev-vdW-DF2's structures and vibrations, and each functional's single points. Doses are 10 Pa of the precursor for 2 s and 100 Pa of each co-reactant for 10 s. optB88-vdW is close kin to rev-vdW-DF2, and RPBE has no dispersion, which can give a molecule a false barrier to landing. The model has only the film's own surface and buries free carbon only where a quantity says so, so it can miss the decomposition that ends a real window. It assumes that by-products never return, so that an uphill cycle can run, that a dose of Si or B limits itself, and that just one layer of a compound film can react in a cycle, and mixes freely. It also assumes that H and a co-reactant's own species don't crowd the precursor's, though in DFT's layers they do. Many windows rest on that, so a note gives rev-vdW-DF2's value with shared crowding where it differs. Each cycle has its own list of steps, whose choice can change a carbon-bearing precursor's growth hundreds of times, and decide whether there is any. A full layer can jam, since a step's products need their whole size in it, which can give a false lack of growth. Growth can be very sensitive to those sizes: making one residue 7% smaller cut one cycle's a hundredfold, and giving fragments that differ only in H their own sizes, in place of one, moved some onsets by over 200 K, in several functionals alike. Growth counts as the film's where it's near its composition, the precursor doesn't go on depositing with its residues, and no one foreign solid stays favoured, with over one atom a nm² of its foreign elements on the face, through all the doses (in unlimited growth, the precursor's) of the last cycle, or of most of the last ones where they swing. One usually is after some dose, so a real film may be impure. Growth doesn't count as self-limited where a longer dose of the precursor, or of a co-reactant with Al or Zn, was found to raise the deposit steeply, to several layers. All four functionals put every checked deposition from a halide, a carbonyl or RuO4 too far uphill, by about half of its enthalpy's mean size, so a lack of growth, or etching, may be false even where they agree. This model missed our pass mark against published processes (70% of each outcome right, and temperatures within 50 K, better than guessing their median and 75% in order). So did an earlier version, whose cases guided its changes. It ran at its own doses, on flat faces, and is fitted to no case, but wasn't built blind to any. Growth counted, self-limited or not, at any temperature that the paper tried, unless one foreign solid stayed favoured. The figures are rev-vdW-DF2's. Its new cases are too few for a pass. Of 6 processes that grew the metal, it grew it in 3, but all of those are just old cases with one more dose. In 6 that grew an oxide or a nitride, it grew no metal, but nothing else either. For 7 precursors, its temperatures of decomposition were a mean 219 K from the published ones (42% of the absolute temperature; +162 K with its sign), or 120 K (23%; +40 K) if their carbon can become graphite, against 85 K for guessing their median. Many of the published ones are only upper bounds, and one is disputed. On the old cases, which are no test of the changes, it grew the metal in 19 of the 24 that did (RPBE in 4, and rev-vdW-DF2 in 2 if every adsorbate crowds every other), and wrongly in 3 of the 11 that didn't. It was off by 78 K (16%; +58 K) in 18 lowest reported temperatures of growth, against 47 K for guessing, and by 267 K (50%; +255 K) in 8 of decomposition, or 126 K (24%; +37 K) with graphite, against 86 K. Temperatures outside 50 to 650 °C count as those ends, and without graphite 9 of the 15 precursors didn't decompose below 650 °C. Most of the processes that grew the metal burn the ligands of Ru, Rh or Ir, and none confirms the model's growth from a chloride, or of a silicide or an aluminide. The model also missed our pass mark on published processes for Co, Cu, Ni, Pt, W and four nitrides, with no silicide or aluminide among them. They were listed beforehand, but the model was then changed after runs on closely related cycles, and a few weren't calculated. In rev-vdW-DF2 it grew the metal in 13 of 15 that did (7 if every adsorbate crowds every other, and 4 in RPBE), though two of those were only a Cu precursor's own decomposition. The count stayed at 13 until more of nitrogen's steps were added, which made it 14, but that came after these results had been seen, so the gain is no test. It grew the metal in just 2 of 12 more that had been set aside as poorer tests. It grew a conducting nitride in 2 of 10 that did, and only from 450 °C. Of 28 that gave an oxide, another nitride or nothing, it wrongly grew the conductor in 11 (4 with that crowding), and nothing in 14. With O₂ or O₃ as the only co-reactant, all 12 processes of Co, Cu, Ni and W really gave oxides, but it gave the metal in 7. It was off by a mean 122 K (23% of the absolute temperature; +89 K with its sign) in 11 lowest reported temperatures of growth, most of all on the nitrides, against 79 K for guessing their median. In 11 temperatures of decomposition, many only bounds and none on Cu or Ni, it was off by 264 K (51%; +264 K), or 135 K (26%; +84 K) with graphite, against 66 K. Those figures count as 650 °C the 2 that didn't grow below that, and the 7 that didn't decompose (1 with graphite)."], "members": [{"member": "NiAl(100)", "note": "In optB88-vdW it may lie at a temperature above 673 K whose equations couldn't be integrated. With shared crowding, 823 K. Any metal from the precursor by itself grows at this compound face's rates, though it would soon cover the face, so such growth may be false. The precursor's carbon has no sink in the model's main runs, so any that stays shuts the face, and limits the growth by assumption. A lack of deposition by the precursor alone, or a window's upper end, is therefore no sign that it's stable. In the other limit, if its carbon can also become graphite with no barrier, which may be too easy, the precursor alone first goes on depositing at 575 °C in rev-vdW-DF2. Only bare C atoms and chains become graphite, so any other fragments can jam the face, and delay that by over 100 K.", "rev-vdW-DF2": 848.0, "r²SCAN+rVV10": 923.0, "optB88-vdW": 848.0, "RPBE": 873.0}, {"member": "NiAl(110)", "note": "No temperature can be given in RPBE. With shared crowding, 448 K. Any metal from the precursor by itself grows at this compound face's rates, though it would soon cover the face, so such growth may be false. The precursor's carbon has no sink in the model's main runs, so any that stays shuts the face, and limits the growth by assumption. A lack of deposition by the precursor alone, or a window's upper end, is therefore no sign that it's stable. In the other limit, if its carbon can also become graphite with no barrier, which may be too easy, the precursor alone first goes on depositing at 150 °C in rev-vdW-DF2. Only bare C atoms and chains become graphite, so any other fragments can jam the face, and delay that by over 100 K.", "rev-vdW-DF2": 423.0, "r²SCAN+rVV10": 423.0, "optB88-vdW": 448.0}, {"member": "Ni₂Al₃(10-11)", "note": "Any metal from the precursor by itself grows at this compound face's rates, though it would soon cover the face, so such growth may be false. As the precursor lands, a ligand already lets go of much of its hold on the metal, so its binding includes that, and its first barriers aren't those of the whole molecule. Whether a search finds such a form is partly chance, and can make similar precursors' binding differ by over 2 eV. The precursor's carbon has no sink in the model's main runs, so any that stays shuts the face, and limits the growth by assumption. A lack of deposition by the precursor alone, or a window's upper end, is therefore no sign that it's stable. In the other limit, if its carbon can also become graphite with no barrier, which may be too easy, the precursor alone first goes on depositing at 375 °C in rev-vdW-DF2. Only bare C atoms and chains become graphite, so any other fragments can jam the face, and delay that by over 100 K.", "rev-vdW-DF2": 648.0, "r²SCAN+rVV10": 698.0, "optB88-vdW": 673.0, "RPBE": 673.0}], "agreement": {"margin": 25.0, "all methods but RPBE": {"on_each_member's_sign": {"agree": 3, "disagree": 0}, "on_each_pair's_order": {"agree": 3, "disagree": 0}}, "all methods": {"on_each_member's_sign": {"agree": 3, "disagree": 0}, "on_each_pair's_order": {"agree": 3, "disagree": 0}}, "r²SCAN+rVV10 against rev-vdW-DF2": {"on_each_member's_sign": {"agree": 3, "disagree": 0}, "on_each_pair's_order": {"agree": 3, "disagree": 0}, "mean_difference": 41.7, "mean_absolute_difference_as_percent_of_the_mean_size": 6.5, "mean_absolute_difference_in_changes_between_members_as_percent_of_their_mean_size": 17.6}, "optB88-vdW against rev-vdW-DF2": {"on_each_member's_sign": {"agree": 3, "disagree": 0}, "on_each_pair's_order": {"agree": 3, "disagree": 0}, "mean_difference": 16.7, "mean_absolute_difference_as_percent_of_the_mean_size": 2.6, "mean_absolute_difference_in_changes_between_members_as_percent_of_their_mean_size": 5.9}, "RPBE against rev-vdW-DF2": {"on_each_member's_sign": {"agree": 2, "disagree": 0}, "on_each_pair's_order": {"agree": 1, "disagree": 0}, "mean_difference": 25.0, "mean_absolute_difference_as_percent_of_the_mean_size": 3.3, "mean_absolute_difference_in_changes_between_members_as_percent_of_their_mean_size": 0.0}}}, {"quantity": "the width of the film's window of self-limited growth up to 400 °C, in K (25 for each temperature in it)", "methods_and_checks": ["Our own mean-field simulations of thermal ALD on one face of the film, every 25 °C from 50 to 650 °C, with rate constants from plane-wave DFT: rev-vdW-DF2's structures and vibrations, and each functional's single points. Doses are 10 Pa of the precursor for 2 s and 100 Pa of each co-reactant for 10 s. optB88-vdW is close kin to rev-vdW-DF2, and RPBE has no dispersion, which can give a molecule a false barrier to landing. The model has only the film's own surface and buries free carbon only where a quantity says so, so it can miss the decomposition that ends a real window. It assumes that by-products never return, so that an uphill cycle can run, that a dose of Si or B limits itself, and that just one layer of a compound film can react in a cycle, and mixes freely. It also assumes that H and a co-reactant's own species don't crowd the precursor's, though in DFT's layers they do. Many windows rest on that, so a note gives rev-vdW-DF2's value with shared crowding where it differs. Each cycle has its own list of steps, whose choice can change a carbon-bearing precursor's growth hundreds of times, and decide whether there is any. A full layer can jam, since a step's products need their whole size in it, which can give a false lack of growth. Growth can be very sensitive to those sizes: making one residue 7% smaller cut one cycle's a hundredfold, and giving fragments that differ only in H their own sizes, in place of one, moved some onsets by over 200 K, in several functionals alike. Growth counts as the film's where it's near its composition, the precursor doesn't go on depositing with its residues, and no one foreign solid stays favoured, with over one atom a nm² of its foreign elements on the face, through all the doses (in unlimited growth, the precursor's) of the last cycle, or of most of the last ones where they swing. One usually is after some dose, so a real film may be impure. Growth doesn't count as self-limited where a longer dose of the precursor, or of a co-reactant with Al or Zn, was found to raise the deposit steeply, to several layers. All four functionals put every checked deposition from a halide, a carbonyl or RuO4 too far uphill, by about half of its enthalpy's mean size, so a lack of growth, or etching, may be false even where they agree. This model missed our pass mark against published processes (70% of each outcome right, and temperatures within 50 K, better than guessing their median and 75% in order). So did an earlier version, whose cases guided its changes. It ran at its own doses, on flat faces, and is fitted to no case, but wasn't built blind to any. Growth counted, self-limited or not, at any temperature that the paper tried, unless one foreign solid stayed favoured. The figures are rev-vdW-DF2's. Its new cases are too few for a pass. Of 6 processes that grew the metal, it grew it in 3, but all of those are just old cases with one more dose. In 6 that grew an oxide or a nitride, it grew no metal, but nothing else either. For 7 precursors, its temperatures of decomposition were a mean 219 K from the published ones (42% of the absolute temperature; +162 K with its sign), or 120 K (23%; +40 K) if their carbon can become graphite, against 85 K for guessing their median. Many of the published ones are only upper bounds, and one is disputed. On the old cases, which are no test of the changes, it grew the metal in 19 of the 24 that did (RPBE in 4, and rev-vdW-DF2 in 2 if every adsorbate crowds every other), and wrongly in 3 of the 11 that didn't. It was off by 78 K (16%; +58 K) in 18 lowest reported temperatures of growth, against 47 K for guessing, and by 267 K (50%; +255 K) in 8 of decomposition, or 126 K (24%; +37 K) with graphite, against 86 K. Temperatures outside 50 to 650 °C count as those ends, and without graphite 9 of the 15 precursors didn't decompose below 650 °C. Most of the processes that grew the metal burn the ligands of Ru, Rh or Ir, and none confirms the model's growth from a chloride, or of a silicide or an aluminide. The model also missed our pass mark on published processes for Co, Cu, Ni, Pt, W and four nitrides, with no silicide or aluminide among them. They were listed beforehand, but the model was then changed after runs on closely related cycles, and a few weren't calculated. In rev-vdW-DF2 it grew the metal in 13 of 15 that did (7 if every adsorbate crowds every other, and 4 in RPBE), though two of those were only a Cu precursor's own decomposition. The count stayed at 13 until more of nitrogen's steps were added, which made it 14, but that came after these results had been seen, so the gain is no test. It grew the metal in just 2 of 12 more that had been set aside as poorer tests. It grew a conducting nitride in 2 of 10 that did, and only from 450 °C. Of 28 that gave an oxide, another nitride or nothing, it wrongly grew the conductor in 11 (4 with that crowding), and nothing in 14. With O₂ or O₃ as the only co-reactant, all 12 processes of Co, Cu, Ni and W really gave oxides, but it gave the metal in 7. It was off by a mean 122 K (23% of the absolute temperature; +89 K with its sign) in 11 lowest reported temperatures of growth, most of all on the nitrides, against 79 K for guessing their median. In 11 temperatures of decomposition, many only bounds and none on Cu or Ni, it was off by 264 K (51%; +264 K), or 135 K (26%; +84 K) with graphite, against 66 K. Those figures count as 650 °C the 2 that didn't grow below that, and the 7 that didn't decompose (1 with graphite)."], "members": [{"member": "NiAl(100)", "note": "Any metal from the precursor by itself grows at this compound face's rates, though it would soon cover the face, so such growth may be false. The precursor's carbon has no sink in the model's main runs, so any that stays shuts the face, and limits the growth by assumption. A lack of deposition by the precursor alone, or a window's upper end, is therefore no sign that it's stable. In the other limit, if its carbon can also become graphite with no barrier, which may be too easy, the precursor alone first goes on depositing at 575 °C in rev-vdW-DF2. Only bare C atoms and chains become graphite, so any other fragments can jam the face, and delay that by over 100 K. ", "rev-vdW-DF2": 0.0, "r²SCAN+rVV10": 0.0, "optB88-vdW": 0.0, "RPBE": 0.0}, {"member": "NiAl(110)", "note": "Any metal from the precursor by itself grows at this compound face's rates, though it would soon cover the face, so such growth may be false. The precursor's carbon has no sink in the model's main runs, so any that stays shuts the face, and limits the growth by assumption. A lack of deposition by the precursor alone, or a window's upper end, is therefore no sign that it's stable. In the other limit, if its carbon can also become graphite with no barrier, which may be too easy, the precursor alone first goes on depositing at 150 °C in rev-vdW-DF2. Only bare C atoms and chains become graphite, so any other fragments can jam the face, and delay that by over 100 K. At 375 to 400 °C in optB88-vdW the cycles don't settle, but swing, and their mean is given. Such swings need the model's uniform layer, and may not be real. In rev-vdW-DF2 at 350 °C a dose converts or removes nearly all of the main solid in the one layer within reach, so with a deeper reach it might go on.", "rev-vdW-DF2": 0.0, "r²SCAN+rVV10": 0.0, "optB88-vdW": 0.0, "RPBE": 0.0}, {"member": "Ni₂Al₃(10-11)", "note": "Any metal from the precursor by itself grows at this compound face's rates, though it would soon cover the face, so such growth may be false. As the precursor lands, a ligand already lets go of much of its hold on the metal, so its binding includes that, and its first barriers aren't those of the whole molecule. Whether a search finds such a form is partly chance, and can make similar precursors' binding differ by over 2 eV. The precursor's carbon has no sink in the model's main runs, so any that stays shuts the face, and limits the growth by assumption. A lack of deposition by the precursor alone, or a window's upper end, is therefore no sign that it's stable. In the other limit, if its carbon can also become graphite with no barrier, which may be too easy, the precursor alone first goes on depositing at 375 °C in rev-vdW-DF2. Only bare C atoms and chains become graphite, so any other fragments can jam the face, and delay that by over 100 K. ", "rev-vdW-DF2": 0.0, "r²SCAN+rVV10": 0.0, "optB88-vdW": 0.0, "RPBE": 0.0}], "agreement": {"margin": 25.0, "all methods but RPBE": {"on_each_member's_sign": {"agree": 0, "disagree": 0, "too_close_to_tell": 3}, "on_each_pair's_order": {"agree": 0, "disagree": 0, "too_close_to_tell": 3}}, "all methods": {"on_each_member's_sign": {"agree": 0, "disagree": 0, "too_close_to_tell": 3}, "on_each_pair's_order": {"agree": 0, "disagree": 0, "too_close_to_tell": 3}}, "r²SCAN+rVV10 against rev-vdW-DF2": {"on_each_member's_sign": {"agree": 0, "disagree": 0, "too_close_to_tell": 3}, "on_each_pair's_order": {"agree": 0, "disagree": 0, "too_close_to_tell": 3}, "mean_difference": 0.0, "mean_absolute_difference_as_percent_of_the_mean_size": null, "mean_absolute_difference_in_changes_between_members_as_percent_of_their_mean_size": null}, "optB88-vdW against rev-vdW-DF2": {"on_each_member's_sign": {"agree": 0, "disagree": 0, "too_close_to_tell": 3}, "on_each_pair's_order": {"agree": 0, "disagree": 0, "too_close_to_tell": 3}, "mean_difference": 0.0, "mean_absolute_difference_as_percent_of_the_mean_size": null, "mean_absolute_difference_in_changes_between_members_as_percent_of_their_mean_size": null}, "RPBE against rev-vdW-DF2": {"on_each_member's_sign": {"agree": 0, "disagree": 0, "too_close_to_tell": 3}, "on_each_pair's_order": {"agree": 0, "disagree": 0, "too_close_to_tell": 3}, "mean_difference": 0.0, "mean_absolute_difference_as_percent_of_the_mean_size": null, "mean_absolute_difference_in_changes_between_members_as_percent_of_their_mean_size": null}}}]}